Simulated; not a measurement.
{"material": "I4/mmm La₂BiO₂(101) on Fm-3m PbS(111)", "family": "metals on semiconductors and insulators", "design": {"substrate": "PbS", "film": "La2BiO2", "fit": 1}, "method": "One abrupt interface between two stoichiometric slabs in vacuum, at 0 K, with the film strained to the substrate. Indices are on the axes of each space group's standard setting. Each crystal was relaxed beforehand in r²SCAN+rVV10 in VASP. The learned potential PET-MAD ranked its faces and endings, and with D3 chose the arrangement, and but for magnetic metals and some other magnets set the film's thinning and inner displacements and each slab's far face, which DFT holds as they are. r²SCAN+rVV10 in our DFT code (PAW, 480 eV, dipole correction) relaxed up to 6 Å on each side of the interface, and the same atoms of each slab alone, for up to three pairs of endings. The values are those of the pair with the highest work of separation less the cost of its two cuts, which is the potential's less what the bare slabs gain in DFT. Band edges are those of the unstrained bulk crystals in HSE06, plus any spin–orbit shift, lined up by the atoms' potentials in each slab's middle, and followed to the interface along any field there. The spin–orbit shifts of PbS are HSE06's own, on that build. They're how far the whole zone's edges move, against the mean potential, when the coupling is turned on.", "check_against_measurements": {"summary": "The barriers were compared with published measurements on 249 pairs, whatever face was measured and with a pair's two barriers related by its measured gap, and were 0.45 eV off for electrons and 0.53 for holes (root mean square), with the largest misses on wide gaps. Their differences between two substrates under one metal beat predicting none, though for electrons only narrowly without the gaps of over 5 eV, but those between two metals on one substrate didn't: they were 0.44 eV off against 0.38, though 70% of those measured at 0.2 eV or more had the right sign. The works were compared with those of 62 pairs, mostly from liquid drops on ceramics or glass and then raised by 28% (the median by which the solid metals' calculated surface energies exceed their liquids' measured surface tensions), and were 0.76 J/m² too high on average, most of all on nitrides, SiC and diamond, and their differences were worse than predicting none (1.04 against 0.54 J/m²). The dipole is unchecked. Where two metals' barriers were calculated to differ by 0.65 eV or more, the measured difference was typically a third of that, so a ranking of metals is the calculation's, and may not hold in real contacts. The 25 electron barriers that were calculated at 0.6 eV or less, with 1.5 eV or more for holes, were 0.5 eV too low on average. About a fifth of the library was added after this comparison: most of its magnets, ordered alloys and semimetals, every crystal of over 24 atoms, and those with Pr, Nd or a noble gas. Eleven electron barriers with those metals, seven of them Cr's, were then 0.77 eV off, or 0.43 without Cr on BN, which was 2.2 eV too low. Three more were stopped unfinished.", "properties": {"electron barrier": {"bar": "missed, with an error in a change of substrate of 0.63 eV, against a bar of 0.40 and 1.31 for predicting no change", "least_change_taken_as_resolved": "0.65 eV"}, "hole barrier": {"bar": "missed, with an error in a change of substrate of 0.80 eV, against a bar of 0.40 and 1.71 for predicting no change", "least_change_taken_as_resolved": "0.8 eV"}}, "failed": {"a barrier's change between two metals on one substrate": "an error of 0.44 eV, against a bar of 0.40 and 0.38 for predicting no change", "work of separation": "an error in a change of 1.04 J/m², against a bar of 0.45 and 0.54 for predicting no change"}}, "known_limit": "Against measurements of liquid metals on crystals with a gap, this method's works of separation did worse than predicting no change. They are those of ideal, clean faces, and can be many times the measured ones, above all on diamond, SiC and nitrides. Our DFT code often warns that a k-mesh, which is shifted off Γ, lacks the crystal's symmetry. For 107 bulk crystals with that warning, the HSE06 gaps were within 0.1 eV of VASP's. Its effect on the slabs is untested.", "warnings": ["Nothing tests how far the two crystals would react in time, or whether this interface could be grown. Other faces, endings or oxygen contents can give very different values."], "caution": "Some of these results are doubtful; see the notes after them.", "substrate": {"formula": "PbS", "space_group": "Fm-3m", "lattice_lengths_A": [5.944, 5.944, 5.944], "face": "(111)", "cells_in_the_ending": 2, "outer_planes_before_relaxing": "Pb, S₂ at 1.7 Å", "on_the_relaxed_bare_face": "each element's outermost atom lies at a depth of 0.0 Å for Pb and 1.3 Å for S", "hse06_gap_eV": 0.3, "r2scan_rvv10_gap_without_spin_orbit_coupling_eV": 0.59, "spin_orbit_coupling_included": true, "bare_ionisation_energy_eV": 4.01, "bare_electron_affinity_eV": 3.71}, "film": {"formula": "La2BiO2", "space_group": "I4/mmm", "lattice_lengths_A": [4.058, 4.058, 14.129], "face": "(101)", "cells_in_the_ending": 1, "outer_planes_before_relaxing": "O, La at 0.3 Å, La at 1.6 Å, O at 2.0 Å", "on_the_relaxed_bare_face": "each element's outermost atom lies at a depth of 0.0 Å for O, 0.4 Å for La and 2.6 Å for Bi", "note": "The lattice lengths are the unstrained crystal's, and the bare levels the strained film's.", "bare_work_function_eV": 1.76}, "fit": "2 cells of La₂BiO₂(101) on 4 of PbS(111), with [010] along [10-1], in 61.2 Å² and 86 atoms; the film is strained by +3.6% and −0.9% in the plane and −1.4% along its normal", "values": {"electron_barrier_eV": null, "hole_barrier_eV": null, "work_of_separation_J_per_m2": 0.88, "shortest_distance_across_A": 2.69, "interface_dipole_eV": null}, "standard_errors": {"electron_barrier_eV": null, "hole_barrier_eV": null, "interface_dipole_eV": null}, "definitions": {"electron_barrier_eV": "The substrate's conduction edge less the Fermi level.", "hole_barrier_eV": "The Fermi level less the substrate's valence edge.", "work_of_separation_J_per_m2": "The energy to part the interface into two relaxed slabs, with the film still strained.", "shortest_distance_across_A": "The shortest distance between an atom of the substrate and one of the film.", "interface_dipole_eV": "How far joining raises the film's levels against the substrate's, from where a common vacuum level puts them.", "standard_errors": "Rough allowances for tied endings, a field in a slab, charge in r²SCAN's bands or a semimetal's gap on the k-mesh. They aren't statistical, and leave out the method's own error."}, "search": ["the learned potential PET-MAD, with D3's dispersion, relaxed 32 placings of 2 pairs of endings, and has a work of separation of 0.81 J/m² for this one", "PbS(111) is made neutral by a partly filled outer plane, and ends, before relaxing and in 2 cells of its face, in Pb, S₂ at 1.7 Å", "La₂BiO₂ ends, before relaxing and in one cell of its face, in O, La at 0.3 Å, La at 1.6 Å, O at 2.0 Å"], "other_endings": null, "bonding": "shortest distance across 2.69 Å (O–Pb, the film's atom first); contacts within 1.17 times their covalent radii and 0.7 Å of both atoms' shortest: La–S 6.5 per nm² at 3.05–3.24 Å, Bi–Pb 1.6 per nm² at 3.34 Å, La–Pb 4.9 per nm² at 3.36–3.51 Å", "structure": {"cell_A": [[4.203, 0.0, 0.0], [0.0, 14.561, 0.0], [0.0, 0.0, 48.0]], "symbols": "Pb S S Pb Pb S S Pb Pb S S Pb Pb S S Pb Pb S S Pb Pb S S Pb Pb S S Pb Pb S S Pb Pb S S Pb Pb S S Pb Pb S S Pb Pb S S Pb Pb S S Pb Pb S S Pb Bi O La La O Bi O La La O Bi O La La O Bi O La La O Bi O La La O Bi O La La O", "substrate_atoms": 56, "positions_from_the_learned_potential_A": [[2.11, 6.24, 6.77], [0.0, 5.03, 8.08], [2.1, 1.09, 8.29], [4.2, 0.05, 9.92], [2.11, 3.64, 9.93], [2.1, 5.99, 11.69], [0.0, 2.51, 11.59], [2.1, 1.21, 13.37], [0.0, 4.85, 13.37], [0.0, 0.0, 15.09], [2.1, 3.64, 15.09], [0.0, 2.43, 16.81], [2.1, 6.07, 16.81], [2.1, 1.21, 18.52], [0.0, 4.85, 18.52], [2.1, 3.64, 20.24], [0.0, 7.28, 20.24], [0.0, 2.43, 21.95], [2.1, 6.07, 21.95], [0.0, 4.85, 23.67], [2.1, 1.21, 23.67], [2.1, 3.75, 25.46], [0.0, 7.21, 25.38], [2.1, 6.1, 26.98], [4.2, 2.3, 27.08], [0.01, 4.96, 28.87], [2.1, 1.31, 28.8], [2.11, 3.76, 30.1], [2.11, 13.52, 6.77], [0.0, 12.32, 8.08], [2.1, 8.37, 8.29], [4.2, 7.33, 9.92], [2.11, 10.92, 9.93], [2.1, 13.27, 11.69], [0.0, 9.79, 11.59], [2.1, 8.49, 13.37], [0.0, 12.13, 13.37], [0.0, 7.28, 15.09], [2.1, 10.92, 15.09], [0.0, 9.71, 16.81], [2.1, 13.35, 16.81], [2.1, 8.49, 18.52], [0.0, 12.13, 18.52], [2.1, 10.92, 20.24], [0.0, 0.0, 20.24], [0.0, 9.71, 21.95], [2.1, 13.35, 21.95], [0.0, 12.13, 23.67], [2.1, 8.49, 23.67], [2.1, 10.89, 25.48], [4.2, 0.01, 25.39], [2.1, 13.28, 27.22], [4.2, 9.77, 27.25], [4.2, 12.04, 28.77], [2.11, 8.61, 29.22], [2.1, 10.82, 30.58], [2.1, 7.63, 41.23], [0.01, 4.04, 41.08], [0.01, 10.36, 40.92], [0.01, 5.65, 39.46], [2.11, 4.51, 39.1], [2.11, 8.43, 38.33], [0.01, 5.02, 37.13], [2.11, 3.92, 36.86], [0.01, 6.84, 35.57], [2.11, 5.76, 35.37], [2.11, 9.45, 33.79], [0.01, 6.06, 33.32], [2.11, 4.91, 33.23], [0.01, 7.24, 31.25], [2.11, 6.19, 31.33], [4.2, 0.35, 41.23], [2.11, 11.32, 41.08], [2.11, 3.08, 40.92], [2.11, 12.93, 39.46], [0.01, 11.79, 39.1], [0.01, 1.15, 38.33], [2.11, 12.3, 37.13], [0.01, 11.2, 36.86], [2.1, 14.09, 35.62], [0.01, 12.97, 35.32], [0.02, 2.26, 34.01], [2.11, 13.36, 33.38], [0.01, 12.31, 33.08], [2.11, 0.4, 31.67], [0.01, 14.0, 31.54]], "relaxed_positions_A": [[2.11, 6.24, 6.77], [0.0, 5.03, 8.08], [2.1, 1.09, 8.29], [4.2, 0.05, 9.92], [2.11, 3.64, 9.93], [2.1, 5.99, 11.69], [0.0, 2.51, 11.59], [2.1, 1.21, 13.37], [0.0, 4.85, 13.37], [0.0, 0.0, 15.09], [2.1, 3.64, 15.09], [0.0, 2.43, 16.81], [2.1, 6.07, 16.81], [2.1, 1.21, 18.52], [0.0, 4.85, 18.52], [2.1, 3.64, 20.24], [0.0, 7.28, 20.24], [0.0, 2.43, 21.95], [2.1, 6.07, 21.95], [0.0, 4.85, 23.67], [2.1, 1.21, 23.67], [2.1, 3.77, 25.46], [0.0, 7.24, 25.37], [2.1, 6.14, 26.94], [4.2, 2.25, 27.02], [0.0, 4.92, 28.88], [2.1, 1.32, 28.76], [2.1, 3.71, 30.08], [2.11, 13.52, 6.77], [0.0, 12.32, 8.08], [2.1, 8.37, 8.29], [4.2, 7.33, 9.92], [2.11, 10.92, 9.93], [2.1, 13.27, 11.69], [0.0, 9.79, 11.59], [2.1, 8.49, 13.37], [0.0, 12.13, 13.37], [0.0, 7.28, 15.09], [2.1, 10.92, 15.09], [0.0, 9.71, 16.81], [2.1, 13.35, 16.81], [2.1, 8.49, 18.52], [0.0, 12.13, 18.52], [2.1, 10.92, 20.24], [0.0, 0.0, 20.24], [0.0, 9.71, 21.95], [2.1, 13.35, 21.95], [0.0, 12.13, 23.67], [2.1, 8.49, 23.67], [2.1, 10.87, 25.44], [4.2, 0.02, 25.3], [2.1, 13.22, 27.24], [4.2, 9.82, 27.32], [4.2, 12.11, 28.72], [2.1, 8.5, 29.21], [2.11, 10.51, 30.85], [2.1, 7.57, 41.26], [0.0, 3.98, 41.1], [0.0, 10.3, 40.95], [0.0, 5.59, 39.48], [2.11, 4.45, 39.13], [2.11, 8.37, 38.36], [0.0, 4.96, 37.15], [2.1, 3.86, 36.88], [0.0, 6.76, 35.6], [2.11, 5.69, 35.36], [2.11, 9.35, 33.98], [0.0, 5.99, 33.3], [2.11, 4.86, 33.23], [0.0, 7.17, 31.2], [2.1, 6.1, 31.31], [4.2, 0.29, 41.26], [2.11, 11.26, 41.1], [2.11, 3.02, 40.95], [2.1, 12.87, 39.48], [0.01, 11.73, 39.13], [0.0, 1.09, 38.36], [2.11, 12.24, 37.15], [0.0, 11.14, 36.88], [2.11, 14.01, 35.62], [0.0, 12.89, 35.3], [0.0, 2.16, 34.15], [2.11, 13.32, 33.34], [0.0, 12.28, 33.04], [2.11, 0.39, 31.67], [0.0, 14.04, 31.55]], "largest_force_eV_per_A": 0.021}, "notes_on_the_results": {"warnings": ["PbS's bare levels, and so the dipole, are those of its partly filled plane, and may be far from a real surface's. So may the line-up, where the crystals hardly bond.", "Spin–orbit coupling may close or invert PbS's gap, so its edges may be out by a few tenths of an eV.", "The Fermi level has reached r²SCAN's own conduction band, whose carriers hold it back, so the barriers are less sure. The edges are read just behind the relaxed atoms.", "The comparison with measurements had no search of the whole zone, and took every spin–orbit shift from r²SCAN, so it doesn't test how the edges of PbS are found here."], "why_null": "Values of electron_barrier_eV, hole_barrier_eV, interface_dipole_eV and other_endings that aren't known to be sound are left out."}, "run_times": ["structure search with the learned potential PET-MAD and D3 (86 atoms): 139 s on 16 vCPUs (Intel Xeon).", "r²SCAN+rVV10 potentials and edges of a bulk crystal in our DFT code (2 atoms): 5 s on 16 vCPUs (AMD EPYC).", "HSE06 band edges of a bulk crystal in our DFT code (2 atoms): 8 s on 16 vCPUs (AMD EPYC).", "r²SCAN+rVV10 relaxation of a slab in our DFT code, 5 runs (30 to 86 atoms): 91 to 583 s each on 16 vCPUs (Intel Xeon).", "r²SCAN+rVV10 single point of a slab in our DFT code, 5 runs (30 to 86 atoms): 57 to 206 s each on 16 vCPUs (Intel Xeon).", "HSE06 band edges of PbS, at listed points and over the zone, in our DFT code (2 atoms): 9 s on 16 vCPUs (AMD EPYC).", "HSE06 band edges of PbS over the zone, without and with spin–orbit coupling, each started from r²SCAN, in our DFT code (2 atoms): 54 s on 16 vCPUs (Intel Xeon)."]}